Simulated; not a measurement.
{"series": "Ordered monolayers: R = phenyl; bare MgO(100); 3.79 molecules per nm²", "what_changes": "the head", "about": "These values are gathered from the members' own records, and the series may have further members that aren't given here. A pair of members is compared in the methods that have both. The methods disagree on it if two put it in opposite orders, each by more than any stated margin, and it's otherwise too close to tell if one is within that margin. Signs are counted likewise. A percentage is null where the mean size is within the margin. Agreement between methods doesn't show that they're right.", "quantities": [{"quantity": "the energy of the equation, per molecule, in eV", "methods_and_checks": ["Plane-wave PAW DFT in VASP 6.6.1, at 0 K with no vibrations. rev-vdW-DF2 relaxed the structures, and r²SCAN+rVV10, optB88-vdW and BEEF-vdW are single points on those. These calculations missed our marks against measured monolayers, as their changes of work function are off by 69 to 87%, mostly too negative, and their energies are unchecked. A second, harder search of 55 random layers found a packing over 0.1 eV lower for 3 of them, by up to 0.3 eV (16%). It moved their changes of work function, which depend strongly on the packing, by about 0.14 eV (12%) on average, and by up to 1.6 eV."], "members": [{"member": "R–COOH → RCOO* + H*", "rev-vdW-DF2": -1.79, "r²SCAN+rVV10": -2.05, "optB88-vdW": -2.03, "BEEF-vdW": -1.6}, {"member": "R–NH₂ → RNH₂*", "rev-vdW-DF2": -0.92, "r²SCAN+rVV10": -1.03, "optB88-vdW": -1.12, "BEEF-vdW": -0.68}, {"member": "R–OH → RO* + H*", "note": "Protons moved as it relaxed. In each cell the molecules have given 1 to the face, where by the equation they give 2. The values are of the relaxed structure.", "rev-vdW-DF2": -1.13, "r²SCAN+rVV10": -1.28, "optB88-vdW": -1.33, "BEEF-vdW": -0.81}, {"member": "R–PO(OH)₂ → RPO₃H* + H*", "note": "Protons moved as it relaxed. In each cell the molecules have given 3 to the face, where by the equation they give 2. The values are of the relaxed structure. The molecules have pulled 1 Mg a cell out of the face, so they may go on to etch it.", "rev-vdW-DF2": -2.82, "r²SCAN+rVV10": -3.12, "optB88-vdW": -3.13, "BEEF-vdW": -2.51}, {"member": "R–SH → RS* + H*", "note": "Protons moved as it relaxed. In each cell the molecules have given 1 to the face, where by the equation they give 2. The values are of the relaxed structure.", "rev-vdW-DF2": -0.85, "r²SCAN+rVV10": -0.98, "optB88-vdW": -1.03, "BEEF-vdW": -0.57}, {"member": "R–SO₃H → RSO₃* + H*", "rev-vdW-DF2": -2.32, "r²SCAN+rVV10": -2.61, "optB88-vdW": -2.61, "BEEF-vdW": -2.11}], "agreement": {"margin": 0.1, "all methods": {"on_each_member's_sign": {"agree": 6, "disagree": 0}, "on_each_pair's_order": {"agree": 14, "disagree": 0, "too_close_to_tell": 1}}, "r²SCAN+rVV10 against rev-vdW-DF2": {"on_each_member's_sign": {"agree": 6, "disagree": 0}, "on_each_pair's_order": {"agree": 14, "disagree": 0, "too_close_to_tell": 1}, "mean_difference": -0.207, "mean_absolute_difference_as_percent_of_the_mean_size": 12.6, "mean_absolute_difference_in_changes_between_members_as_percent_of_their_mean_size": 10.5}, "optB88-vdW against rev-vdW-DF2": {"on_each_member's_sign": {"agree": 6, "disagree": 0}, "on_each_pair's_order": {"agree": 14, "disagree": 0, "too_close_to_tell": 1}, "mean_difference": -0.237, "mean_absolute_difference_as_percent_of_the_mean_size": 14.4, "mean_absolute_difference_in_changes_between_members_as_percent_of_their_mean_size": 6.5}, "BEEF-vdW against rev-vdW-DF2": {"on_each_member's_sign": {"agree": 6, "disagree": 0}, "on_each_pair's_order": {"agree": 14, "disagree": 0, "too_close_to_tell": 1}, "mean_difference": 0.258, "mean_absolute_difference_as_percent_of_the_mean_size": 15.8, "mean_absolute_difference_in_changes_between_members_as_percent_of_their_mean_size": 6.7}}}, {"quantity": "the change of work function, in eV", "methods_and_checks": ["Plane-wave PAW DFT in VASP 6.6.1, at 0 K with no vibrations. rev-vdW-DF2 relaxed the structures, and r²SCAN+rVV10, optB88-vdW and BEEF-vdW are single points on those. These calculations missed our marks against measured monolayers, as their changes of work function are off by 69 to 87%, mostly too negative, and their energies are unchecked. A second, harder search of 55 random layers found a packing over 0.1 eV lower for 3 of them, by up to 0.3 eV (16%). It moved their changes of work function, which depend strongly on the packing, by about 0.14 eV (12%) on average, and by up to 1.6 eV."], "members": [{"member": "R–COOH → RCOO* + H*", "rev-vdW-DF2": 0.31, "r²SCAN+rVV10": 0.39, "optB88-vdW": 0.31, "BEEF-vdW": 0.42}, {"member": "R–NH₂ → RNH₂*", "rev-vdW-DF2": -0.54, "r²SCAN+rVV10": -0.54, "optB88-vdW": -0.56, "BEEF-vdW": -0.53}, {"member": "R–OH → RO* + H*", "note": "Protons moved as it relaxed. In each cell the molecules have given 1 to the face, where by the equation they give 2. The values are of the relaxed structure.", "rev-vdW-DF2": 0.68, "r²SCAN+rVV10": 0.75, "optB88-vdW": 0.69, "BEEF-vdW": 0.77}, {"member": "R–PO(OH)₂ → RPO₃H* + H*", "note": "Protons moved as it relaxed. In each cell the molecules have given 3 to the face, where by the equation they give 2. The values are of the relaxed structure. The molecules have pulled 1 Mg a cell out of the face, so they may go on to etch it.", "rev-vdW-DF2": -0.69, "r²SCAN+rVV10": -0.63, "optB88-vdW": -0.7, "BEEF-vdW": -0.61}, {"member": "R–SH → RS* + H*", "note": "Protons moved as it relaxed. In each cell the molecules have given 1 to the face, where by the equation they give 2. The values are of the relaxed structure.", "rev-vdW-DF2": 0.75, "r²SCAN+rVV10": 0.78, "optB88-vdW": 0.76, "BEEF-vdW": 0.84}, {"member": "R–SO₃H → RSO₃* + H*", "rev-vdW-DF2": -0.28, "r²SCAN+rVV10": -0.19, "optB88-vdW": -0.28, "BEEF-vdW": -0.17}], "agreement": {"margin": 0.3, "all methods": {"on_each_member's_sign": {"agree": 5, "disagree": 0, "too_close_to_tell": 1}, "on_each_pair's_order": {"agree": 12, "disagree": 0, "too_close_to_tell": 3}}, "r²SCAN+rVV10 against rev-vdW-DF2": {"on_each_member's_sign": {"agree": 5, "disagree": 0, "too_close_to_tell": 1}, "on_each_pair's_order": {"agree": 12, "disagree": 0, "too_close_to_tell": 3}, "mean_difference": 0.055, "mean_absolute_difference_as_percent_of_the_mean_size": 10.2, "mean_absolute_difference_in_changes_between_members_as_percent_of_their_mean_size": 5.3}, "optB88-vdW against rev-vdW-DF2": {"on_each_member's_sign": {"agree": 5, "disagree": 0, "too_close_to_tell": 1}, "on_each_pair's_order": {"agree": 12, "disagree": 0, "too_close_to_tell": 3}, "mean_difference": -0.00167, "mean_absolute_difference_as_percent_of_the_mean_size": 1.5, "mean_absolute_difference_in_changes_between_members_as_percent_of_their_mean_size": 1.8}, "BEEF-vdW against rev-vdW-DF2": {"on_each_member's_sign": {"agree": 5, "disagree": 0, "too_close_to_tell": 1}, "on_each_pair's_order": {"agree": 12, "disagree": 0, "too_close_to_tell": 3}, "mean_difference": 0.0817, "mean_absolute_difference_as_percent_of_the_mean_size": 15.1, "mean_absolute_difference_in_changes_between_members_as_percent_of_their_mean_size": 5.2}}}]}